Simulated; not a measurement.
{"property": "nucleation of a metal on a surface: a small cluster", "metal": "Pd", "atoms": 2, "substrate": "Si(111), with one H on each top Si atom", "series": ["Pd clusters on Si(111), with one H on each top Si atom, by the number of atoms", "Clusters of 2 atoms on Si(111), with one H on each top Si atom, by the metal", "Clusters of 2 Pd atoms, by the substrate"], "slab": "The slab was cut from the bulk crystal, with 3 bilayers and an H-capped back. The lowest bilayer and its H are held. Its cell has 72 atoms.", "method": "Plane-wave PAW DFT, with a dipole correction, a 2×2 k-mesh and 0.03 eV of Gaussian smearing, from which the energies are extrapolated to none. r²SCAN+rVV10 (cutoff 510 eV) chose the structures. PBEsol (510 eV) and rev-vdW-DF2 (510 eV) relaxed those again wherever they give a value, with no wider search. All are on r²SCAN+rVV10's lattice. HSE06+D3(BJ) (510 eV) gives single points on r²SCAN+rVV10's structures. In the DFT code each final energy had a search for lower electronic states with collinear spins, which doesn't try every magnetic order. There is no spin–orbit, zero-point or thermal term, and no vibrations were calculated. The free atom is in each method's lowest state, which needn't be the real atom's.", "search": "The learned potentials PET-MAD-S v1.6.0 and PET-OMat-S v1.0.0 (with D3) and a third one relaxed 430 random, grown and altered starts, and any that split or came within 4.3 Å of its periodic image was dropped. r²SCAN+rVV10 at 450 eV on a 1×1 k-mesh shifted off Γ began to relax 8 of their low structures, and went on with 3, of which 1 had the full settings. A potential also chose some of the relaxations' steps, but every structure here ends on DFT's own forces (at most 0.06 eV/Å, or 0.08 in the other relaxed methods).", "definitions": "On the learned potentials most of this metal's clusters break bonds of this surface, so flat and heaped ones aren't compared. The energies are of the lowest structure that was met by relaxing clusters onto the surface, and include any reaction, so the binding against free atoms is only a lower bound. A positive binding is a gain.", "known_errors": "This method missed our own marks against measurements. In r²SCAN+rVV10, dimers' binding on metals had a median error of 47% (0.09 eV; always guessing the measured median gives 34%), too strong in 6 of 14, with the right sign in 10 of 11 changes over 0.1 eV. Lone atoms' binding, nearly all on metals, had a median error of 26% (0.53 eV; always guessing the measured median gives 15%), too strong in 21 of 26, with the right sign in 48 of 62 changes over 0.1 eV. Whether the flat cluster of six is the lower gave the observed wetting in 50 of 59 pairs, and wrongly said 'wets' in 9 and 'does not wet' in 0, while guessing that metals alone are wetted gets 50. No nitride, silica or passivated face was among these. A search of twice the effort from another seed, on 5 random pairs of this sort, ended over 0.1 eV lower for 3 of 10 structures and as much higher for 1 (by at most 0.6 eV, or 4% of that one's binding against free atoms).", "doubts": ["Bulk Pd is magnetic in r²SCAN+rVV10, which the real metal isn't.", "Some of these results are doubtful; see the notes after them."], "energies_eV": {"binding per atom, against lone adatoms": {"r²SCAN+rVV10": 0.07, "rev-vdW-DF2": 0.16, "HSE06+D3(BJ)": 0.07}, "energy per atom over the bulk metal": {"r²SCAN+rVV10": 0.84, "PBEsol": 0.57, "rev-vdW-DF2": 0.83}, "binding per atom, against free atoms": {"r²SCAN+rVV10": 3.6, "PBEsol": 3.88, "rev-vdW-DF2": 3.19, "HSE06+D3(BJ)": 3.11}}, "agreement_on_the_sign": {"binding per atom, against lone adatoms": "all 3 methods agree"}, "structures_in_r²SCAN+rVV10": {"surface_cell_ang": [[11.53, 0.0], [-5.77, 9.99]], "lowest": {"shape": "a line", "distances_between_neighbours_ang": [2.82], "each_atom's_nearest_in_the_slab_ang": ["H 2.00, Si 2.33, Si 2.34, Si 2.45", "Si 2.39, Si 2.43, Si 2.45, Si 2.45, Si 2.50, Si 2.58"], "heights_over_the_clean_slab's_highest_atom_but_H_ang": [1.17, 0.18], "slab_bonds_parted": {"Si–Si": 1}, "largest_move_of_a_slab_atom_but_H_ang": 0.67, "atoms'_Hirshfeld_moments_muB": [0.0, 0.0], "moment_of_the_cell_muB": 0.0, "highest_filled_and_lowest_empty_level_on_the_mesh_from_the_vacuum_eV": [-4.48, -3.64], "binding_within_the_cluster_lifted_off_and_frozen_eV": 1.18, "binding_of_that_frozen_cluster_to_the_slab_eV": 6.02, "distance_to_its_periodic_image_ang": 9.0, "atoms_from_its_middle_ang": ["Pd 0.43 1.25 0.50", "Pd -0.43 -1.25 -0.50"], "nearest_slab_atoms_ang": ["H -0.47 3.00 0.84", "Si -0.82 0.95 -1.45", "Si 1.82 -0.50 -0.23", "Si 1.41 -2.57 -1.42", "Si -0.55 3.13 -0.72", "Si -2.66 -0.24 -0.63", "Si -0.54 -3.74 -0.65", "Si -2.48 -2.53 -1.39", "H -0.55 -3.88 0.84", "H -2.85 -0.09 0.85", "H 2.58 -1.01 0.96", "H 3.29 3.02 0.80"]}}, "states_in_HSE06+D3(BJ)": {"lowest": {"moment_of_the_cell_muB": 0.0, "highest_filled_and_lowest_empty_level_on_the_mesh_from_the_vacuum_eV": [-4.62, -3.45]}, "clean slab": {"band_edges_from_the_vacuum_on_a_3x3_mesh_through_Gamma_eV": [-5.15, -3.44]}}, "lone_adatom": {"binding_against_the_free_atom_eV": {"r²SCAN+rVV10": 3.53, "rev-vdW-DF2": 3.03, "HSE06+D3(BJ)": 3.04}, "in_r²SCAN+rVV10": {"each_atom's_nearest_in_the_slab_ang": ["Si 2.38, Si 2.38, Si 2.38, Si 2.44, Si 2.45, Si 2.45"], "heights_over_the_clean_slab's_highest_atom_but_H_ang": [0.17], "largest_move_of_a_slab_atom_but_H_ang": 0.17, "atoms'_Hirshfeld_moments_muB": [0.0], "moment_of_the_cell_muB": 0.0, "highest_filled_and_lowest_empty_level_on_the_mesh_from_the_vacuum_eV": [-4.66, -3.61]}}, "free_atom's_unpaired_electrons": {"r²SCAN+rVV10": 0.0, "PBEsol": 0.0, "rev-vdW-DF2": 0.0, "HSE06+D3(BJ)": 0.0}, "bulk_metal_cohesive_energy_eV": {"r²SCAN+rVV10": 4.44, "PBEsol": 4.44, "rev-vdW-DF2": 4.02}, "clean_slab_in_r²SCAN+rVV10": {"band_edges_from_the_vacuum_on_a_3x3_mesh_through_Gamma_eV": [-4.92, -3.63]}, "notes_on_the_results": {"doubts": ["On the learned potentials, bonds of the slab parted under 100% of the clusters of four that were let down on it. Such structures are many, so a lower one may well have been missed, for the lone adatom too."]}, "run_times": ["relaxations with a learned potential, and not DFT, 3 runs (73 to 74 atoms): 3 to 14 s each on one shared H100.", "search for a cluster's structures on the learned potential PET-MAD-S v1.6.0, 2 runs (73 to 74 atoms): 221 to 846 s each on 8 vCPUs (AMD EPYC).", "search for a cluster's structures on the learned potential PET-OMat-S v1.0.0, 2 runs (73 to 74 atoms): 141 to 910 s each on 8 vCPUs (AMD EPYC).", "r²SCAN+rVV10 points of a first look at a cluster, in the DFT code, 11 runs (73 to 74 atoms): 57 to 205 s each on 8 vCPUs (AMD EPYC, AMD EPYC 9755, Intel Xeon).", "r²SCAN+rVV10 points of a first look at a cluster (first steps chosen on PET-MAD-S v1.6.0, corrected to them), in the DFT code, 2 runs (73 to 74 atoms): 183 to 188 s each on 8 vCPUs (AMD EPYC 9755, Intel Xeon).", "r²SCAN+rVV10 points of a first look at a cluster (first steps chosen on PET-OMat-S v1.0.0, corrected to them), in the DFT code, 3 runs (73 to 74 atoms): 130 to 182 s each on 8 vCPUs (AMD EPYC 9755, Intel Xeon).", "r²SCAN+rVV10 points that relax a cluster, in the DFT code, 3 runs (73 to 74 atoms): 19 to 39 s each on 8 vCPUs (AMD EPYC, AMD EPYC 9755, Intel Xeon).", "r²SCAN+rVV10 points that relax a cluster, with the search for lower states, in the DFT code, 2 runs (73 to 74 atoms): 92 to 236 s each on 16 vCPUs (AMD EPYC, Intel Xeon).", "PBEsol points that relax a cluster, with the search for lower states, in the DFT code, 2 runs (73 to 74 atoms): 129 to 208 s each on 16 vCPUs (Intel Xeon).", "rev-vdW-DF2 points that relax a cluster, with the search for lower states, in the DFT code, 2 runs (73 to 74 atoms): 105 to 128 s each on 16 vCPUs (AMD EPYC, Intel Xeon).", "HSE06+D3(BJ) single point of a cluster on its slab, with the search for lower states, in the DFT code, 2 runs (73 to 74 atoms): 524 to 1,148 s each on 32 vCPUs (AMD EPYC 9755, Intel Xeon).", "r²SCAN+rVV10 single points of a cluster lifted off its slab, with the search for lower states, in the DFT code (2 atoms): 120 s on 8 vCPUs (AMD EPYC 9755).", "r²SCAN+rVV10 relaxation of a clean slab (72 atoms): 62 s on 16 vCPUs (AMD EPYC).", "test of whether clusters break a slab's bonds, on the learned potential PET-MAD-S v1.6.0 (76 atoms): 137 s on 4 vCPUs (Intel Xeon).", "test of whether clusters break a slab's bonds, on the learned potential PET-OMat-S v1.0.0 (76 atoms): 88 s on 4 vCPUs (Intel Xeon).", "drawing of a cluster's random starts, 5 runs (73 to 75 atoms): 3 to 5 s each on 4 vCPUs (AMD EPYC, Intel Xeon).", "PBEsol relaxation of a clean slab, 2 runs (72 atoms): 11 to 63 s each on 16 vCPUs (AMD EPYC).", "rev-vdW-DF2 relaxation of a clean slab, 2 runs (72 atoms): 18 to 55 s each on 16 vCPUs (AMD EPYC).", "r²SCAN+rVV10 single point of a clean slab, with the search for lower states, in the DFT code (72 atoms): 60 s on 16 vCPUs (AMD EPYC).", "r²SCAN+rVV10 states of a free atom in the DFT code (1 atoms): 108 s on 8 vCPUs (AMD EPYC).", "r²SCAN+rVV10 relaxation of a bulk metal in the DFT code (1 atoms): 13 s on 8 vCPUs (AMD EPYC).", "r²SCAN+rVV10 single point of a clean slab, for its band edges, in the DFT code (72 atoms): 10 s on one H200.", "PBEsol single point of a clean slab, with the search for lower states, in the DFT code (72 atoms): 51 s on 16 vCPUs (AMD EPYC).", "PBEsol states of a free atom in the DFT code (1 atoms): 21 s on 8 vCPUs (AMD EPYC).", "PBEsol relaxation of a bulk metal in the DFT code (1 atoms): 9 s on 8 vCPUs (AMD EPYC).", "rev-vdW-DF2 single point of a clean slab, with the search for lower states, in the DFT code (72 atoms): 53 s on 16 vCPUs (AMD EPYC).", "rev-vdW-DF2 states of a free atom in the DFT code (1 atoms): 38 s on 8 vCPUs (AMD EPYC).", "rev-vdW-DF2 relaxation of a bulk metal in the DFT code (1 atoms): 10 s on 8 vCPUs (AMD EPYC).", "HSE06+D3(BJ) single point of a clean slab, with the search for lower states, in the DFT code (72 atoms): 27 s on one H200.", "HSE06+D3(BJ) states of a free atom in the DFT code (1 atoms): 50 s on 8 vCPUs (Intel Xeon).", "HSE06+D3(BJ) single point of a clean slab, for its band edges, in the DFT code (72 atoms): 11 s on one H100."]}